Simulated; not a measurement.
{"formula": "Sr7Ir4O15", "space_group": "P2_1", "property": "magnetic ground state among collinear orders", "method": {"name": "r²SCAN", "program": "dft", "known_error": "On insulators without a U in our tests, it told rightly whether a magnet has a net moment or is an antiferromagnet in 124 of 135, missed measured ordered moments by 0.4 μB on average, and gave an order to 9 of 22 that really have none. Its competing phases and elements may have used one too. Put on one zero, their energies agreed within 0.13 meV per atom in nine of ten, but about one magnetic run in fifty ended in another state."}, "notes": ["The values leave out spin–orbit coupling."], "caution": "Some of these results are doubtful; see the notes after them.", "structure": {"cell": {"a": 6.927, "b": 9.835, "c": 10.62, "beta": 91.98}, "sites": [["Sr", "2a", 0.0011, 0, 0.2476], ["Sr", "2a", 0.147, 0.649, 0.05], ["Sr", "2a", 0.1469, 0.8576, 0.5569], ["Sr", "2a", 0.3329, 0.9951, 0.9373], ["Sr", "2a", 0.3403, 0.5148, 0.4443], ["Sr", "2a", 0.4908, 0.816, 0.2811], ["Sr", "2a", 0.4935, 0.695, 0.7826], ["Ir", "2a", 0.0867, 0.3374, 0.1697], ["Ir", "2a", 0.089, 0.1662, 0.674], ["Ir", "2a", 0.2664, 0.181, 0.477], ["Ir", "2a", 0.2749, 0.3311, 0.9777], ["O", "2a", 0.0118, 0.8927, 0.0116], ["O", "2a", 0.0145, 0.6059, 0.5043], ["O", "2a", 0.0447, 0.0039, 0.7771], ["O", "2a", 0.1513, 0.7441, 0.7849], ["O", "2a", 0.1567, 0.7482, 0.2802], ["O", "2a", 0.1758, 0.343, 0.5911], ["O", "2a", 0.1984, 0.3113, 0.3404], ["O", "2a", 0.1923, 0.1627, 0.0909], ["O", "2a", 0.2321, 0.2114, 0.8336], ["O", "2a", 0.3462, 0.0286, 0.3678], ["O", "2a", 0.3417, 0.4402, 0.1381], ["O", "2a", 0.3465, 0.072, 0.6335], ["O", "2a", 0.347, 0.4849, 0.8697], ["O", "2a", 0.4539, 0.7649, 0.029], ["O", "2a", 0.4657, 0.7546, 0.5337]], "relaxed_in": "r²SCAN", "starting_structure": "a guess, made by putting other elements into another crystal's structure, and relaxing or resizing it with learned potentials"}, "values": {"magnetic_order": "none", "kind_of_order_is_decided_in_this_method": true, "net_moment_μB_per_formula_unit": 0.0}, "ground_state": {"method": "r²SCAN", "program": "dft", "energy_above_hull_meV_per_atom": 0}, "notes_on_the_results": {"notes": ["No moments survive from a start with parallel spins.", "The ground state's band edges weren't searched for again with spin–orbit coupling, so its gap with that may be too wide.", "In r²SCAN, a gap as narrow as this crystal's is often half the real one, or less."]}}